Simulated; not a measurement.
{"property": "how strain changes a point defect's energies", "host": "rhombohedral LaAlO3", "formula": "LaAlO3", "defect": "Hf on a site of Al", "symbol": "Hf_Al", "method": "Plane-wave PAW DFT, in a supercell of 160 sites with one k-point away from Γ, Gaussian smearing of 0.01 eV and no symmetry, at 0 K and without vibrations, dispersion or spin–orbit coupling. Each charge starts from its own lowest site, structure and spin, which a search of many sites, rebonded shapes and random moves had found in r²SCAN and HSE06, without strain and with an older build. HSE06 relaxed the atoms to 0.005 eV/Å without strain, and to 0.01 at each strain of the series. DD-r²SCAN and r²SCAN each moved the atoms again, without strain. Each method has its own lattice and elastic constants, and its cutoff's middle is 510 eV in HSE06, 570 eV in DD-r²SCAN and 570 eV in r²SCAN. DD-r²SCAN is a dielectric-dependent global hybrid on r²SCAN, whose 22.6% of exact exchange is the inverse of r²SCAN's optical permittivity. Each relaxed cell was searched for lower electronic states. A strained one starts from the unstrained structure and magnetic order, so another form may come lower under strain. Dipoles come from the stress less the perfect supercell's, averaged over the defect's own symmetry. Charged formation energies have Kumagai and Oba's correction, with r²SCAN's static permittivity and its slope in the strain. Their dipoles take the band edge's own slope, in place of the program's estimated offset.", "known_error": "Against measurements, and as a share of their mean size, HSE06 missed the volumes of 12 dopants in Si, Ge, GaAs and diamond by 20% on average, the pressure shifts of 16 levels in Si, Ge, GaAs and InP by 19%, and the traceless dipoles of 6 defects in Si and diamond by 26%, with every clear sign right. Most of those levels' shifts are largely the band's own. No other host was checked, and so no oxide or nitride.", "definitions": "Strain and stress are positive in tension. The conventional cell's a lies along x and its b in the plane of x and y, and tensors are listed as xx, yy, zz, yz, xz and xy. The elastic dipole is minus the formation energy's slope in the strain, with the atoms' chemical potentials fixed. The relaxation volume is that energy's slope in the pressure, where 1 Å³ is 6.24 meV/GPa. It's the crystal's change of volume at a fixed number of sites. An atom's listed neighbours are only its nearest, and may leave out bonds that are over about a tenth longer. A charged defect's values depend on where its electrons go, and have the Fermi level tied to the valence band's top unless they name the conduction band. Where a strain splits either edge, dipoles and slopes take its mean, while the series takes the highest valence state and the lowest conduction one. Under biaxial strain the crystal is a film on the named plane with a free face, and under uniaxial stress a bar along the named direction with free sides, both by linear elasticity. The values hold only for the printed form and its copies under the host's symmetry. Any form on an unlike site or along an unlike bond wasn't strained, though it can lie close in energy and have slopes of the other sign.", "notes": ["This host's stress is far from linear in a strain of 1%, so its elastic constants, and the volumes and slopes that rest on them, are rough.", "At a biaxial strain of -2% in HSE06, the charge +1 may have changed its form, as an atom moved 0.16 Å and its energy is 29 meV lower than the stresses account for."], "host_crystal": {"space_group": "R-3c", "a_b_c_Å": {"HSE06": [5.359, 5.359, 13.07], "DD-r²SCAN": [5.341, 5.341, 13.046], "r²SCAN": [5.369, 5.369, 13.111]}, "volume_per_atom_Å3": {"HSE06": 10.83, "DD-r²SCAN": 10.74, "r²SCAN": 10.91}, "bulk_modulus_GPa": {"HSE06": 200, "DD-r²SCAN": 211, "r²SCAN": 200}, "elastic_constants_in_HSE06_GPa": {"C11": 333, "C12": 166, "C13": 95, "C14": 47, "C24": -47, "C33": 425, "C44": 115, "C56": 47, "C66": 83}, "band_gap_eV": {"HSE06": 5.46, "DD-r²SCAN": 6.22, "r²SCAN": 4.39}, "gap_under_pressure_meV_per_GPa": {"HSE06": -9.1, "DD-r²SCAN": -8.3, "r²SCAN": -5.9}, "dipole_to_add_per_unit_charge_for_the_conduction_band_in_HSE06_eV": [-3.9, -3.9, 2.6, 0.0, 0.0, 0.0]}, "states": [{"charge": 1, "net_spin_μB": 0, "structure_in_HSE06": {"point_group_within_0.1_Å": "-3", "in_words": "One Hf has 6 O at 2.01 to 2.02 Å, and lies on a site of Al, which in the perfect crystal has 6 neighbours at a mean 1.90 Å.", "nearest_atoms_Å": ["Hf 0.00 0.00 0.00", "O 1.55 -0.58 1.15", "O -1.55 0.58 -1.15", "O -0.27 1.64 1.15", "O 0.27 -1.64 -1.14", "O -1.27 -1.05 1.16", "O 1.28 1.05 -1.16"]}, "Bader_charges_and_volumes_in_HSE06": "Hf +2.66 e and 8.9 Å³; the perfect host's Al +2.59 e and 3.1 Å³; the perfect host's La +2.19 e and 16.3 Å³; the perfect host's O -1.59 e and 11.6 Å³", "elastic_dipole_eV": {"HSE06": [20.7, 20.7, 18.7, 0.0, 0.0, 0.0], "DD-r²SCAN": [21.8, 21.8, 19.5, 0.0, 0.0, 0.0], "r²SCAN": [20.4, 20.4, 18.4, 0.0, 0.0, 0.0]}, "relaxation_volume_Å3": {"HSE06": 16.1, "DD-r²SCAN": 16.0, "r²SCAN": 15.8}, "relaxation_volume_with_the_Fermi_level_at_the_conduction_band_Å3": {"HSE06": 14.6, "DD-r²SCAN": 14.7, "r²SCAN": 14.9}, "slopes_of_the_formation_energy": {"meV_per_%_of_biaxial_strain": {"(0 0 1)": {"HSE06": -331, "DD-r²SCAN": -351, "r²SCAN": -327}}, "meV_per_%_of_strain_under_uniaxial_stress": {"[1 0 0]": {"HSE06": -73, "DD-r²SCAN": -82, "r²SCAN": -73}}}}], "agreement_of_the_methods": "Each of the defect's volumes and slopes has 3 methods. Of the 4 that aren't close to zero, they agree on every sign, and their range is a median 4% of the largest size.", "series_in_HSE06": {"hydrostatic_pressure": {"volume_change_%": [-1.5, 0.0, 1.5], "pressure_GPa": [3.1, 0.0, -2.89], "band_gap_eV": [5.426, 5.456, 5.486], "charge_+1": {"change_in_formation_energy_meV": [308, 0, -293], "the_same_at_the_conduction_band_meV": [278, 0, -263], "mean_distance_from_Hf_to_its_6_nearest_O_Å": [2.005, 2.014, 2.023]}}, "biaxial_strain_on_(0 0 1)": {"strain_%": [-2.0, -1.0, 0.0, 1.0, 2.0], "stress_GPa": [-9.81, -4.72, 0.0, 4.4, 8.5], "volume_change_per_unit_strain": 1.55, "band_gap_eV": [5.244, 5.36, 5.456, 5.516, 5.526], "rise_of_the_valence_top_beyond_its_mean_slope_meV": [13, 3, 0, 23, 87], "charge_+1": {"change_in_formation_energy_meV": [661, 342, 0, -294, -527], "the_same_at_the_conduction_band_meV": [448, 246, 0, -234, -457], "mean_distance_from_Hf_to_its_6_nearest_O_Å": [1.996, 2.004, 2.014, 2.025, 2.035]}}, "uniaxial_stress_along_[1 0 0]": {"strain_%": [-1.0, 0.0, 1.0], "stress_GPa": [-2.82, 0.0, 3.0], "volume_change_per_unit_strain": 0.34, "band_gap_eV": [4.99, 5.456, 5.163], "rise_of_the_valence_top_beyond_its_mean_slope_meV": [78, 0, 32], "charge_+1": {"change_in_formation_energy_meV": [147, 0, -41], "the_same_at_the_conduction_band_meV": [-319, 0, -334], "mean_distance_from_Hf_to_its_6_nearest_O_Å": [2.012, 2.014, 2.017]}}}, "run_times": ["HSE06 relaxation and search for lower states of the perfect supercell, in the DFT code (160 atoms): 37 s on one H200.", "HSE06 relaxation and search for lower states, in the DFT code, 2 runs (160 atoms): 32 to 34 s each on one H100.", "HSE06 relaxations and searches for lower states under strain of the perfect supercell, in the DFT code, 3 runs (160 atoms): 58 to 96 s each on one H200.", "HSE06 relaxations and searches for lower states under strain, in the DFT code (160 atoms): 201 s on one H100.", "DD-r²SCAN relaxation and search for lower states of the perfect supercell, in the DFT code (160 atoms): 49 s on one H200.", "DD-r²SCAN relaxation and search for lower states, in the DFT code (160 atoms): 45 s on one H100.", "r²SCAN relaxation and search for lower states of the perfect supercell, in the DFT code (160 atoms): 339 s on 8 vCPUs (AMD EPYC).", "r²SCAN relaxation and search for lower states, in the DFT code (160 atoms): 427 s on 8 vCPUs (AMD EPYC 9755)."]}